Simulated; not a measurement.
{"material": "Fm-3m Rh(100) on Pbca PdS₂(001)", "family": "metals on semiconductors and insulators", "design": {"substrate": "PdS2", "film": "Rh", "fit": 1}, "method": "One abrupt interface between two stoichiometric slabs in vacuum, at 0 K, with the film strained to the substrate. Indices are on the axes of each space group's standard setting. Each crystal was relaxed beforehand in r²SCAN+rVV10 in VASP. The learned potential PET-MAD ranked its faces and endings, and with D3 chose the arrangement, and but for magnetic metals and some other magnets set the film's thinning and inner displacements and each slab's far face, which DFT holds as they are. r²SCAN+rVV10 in our DFT code (PAW, 480 eV, dipole correction) relaxed up to 6 Å on each side of the interface, and the same atoms of each slab alone, for up to three pairs of endings. The values are those of the pair with the highest work of separation less the cost of its two cuts, which is the potential's less what the bare slabs gain in DFT. Band edges are those of the unstrained bulk crystals in HSE06, plus any spin–orbit shift from r²SCAN in VASP, lined up by the atoms' potentials in each slab's middle, and followed to the interface along any field there.", "check_against_measurements": {"summary": "The barriers were compared with published measurements on 249 pairs, whatever face was measured and with a pair's two barriers related by its measured gap, and were 0.45 eV off for electrons and 0.53 for holes (root mean square), with the largest misses on wide gaps. Their differences between two substrates under one metal beat predicting none, though for electrons only narrowly without the gaps of over 5 eV, but those between two metals on one substrate didn't: they were 0.44 eV off against 0.38, though 70% of those measured at 0.2 eV or more had the right sign. The works were compared with those of 62 pairs, mostly from liquid drops on ceramics or glass and then raised by 28% (the median by which the solid metals' calculated surface energies exceed their liquids' measured surface tensions), and were 0.76 J/m² too high on average, most of all on nitrides, SiC and diamond, and their differences were worse than predicting none (1.04 against 0.54 J/m²). The dipole is unchecked. Where two metals' barriers were calculated to differ by 0.65 eV or more, the measured difference was typically a third of that, so a ranking of metals is the calculation's, and may not hold in real contacts. The 25 electron barriers that were calculated at 0.6 eV or less, with 1.5 eV or more for holes, were 0.5 eV too low on average. About a fifth of the library was added after this comparison: most of its magnets, ordered alloys and semimetals, every crystal of over 24 atoms, and those with Pr, Nd or a noble gas. Eleven electron barriers with those metals, seven of them Cr's, were then 0.77 eV off, or 0.43 without Cr on BN, which was 2.2 eV too low. Three more were stopped unfinished.", "properties": {"electron barrier": {"bar": "missed, with an error in a change of substrate of 0.63 eV, against a bar of 0.40 and 1.31 for predicting no change", "least_change_taken_as_resolved": "0.65 eV"}, "hole barrier": {"bar": "missed, with an error in a change of substrate of 0.80 eV, against a bar of 0.40 and 1.71 for predicting no change", "least_change_taken_as_resolved": "0.8 eV"}}, "failed": {"a barrier's change between two metals on one substrate": "an error of 0.44 eV, against a bar of 0.40 and 0.38 for predicting no change", "work of separation": "an error in a change of 1.04 J/m², against a bar of 0.45 and 0.54 for predicting no change"}}, "known_limit": "Against measurements of liquid metals on crystals with a gap, this method's works of separation did worse than predicting no change. They are those of ideal, clean faces, and can be many times the measured ones, above all on diamond, SiC and nitrides.", "warnings": ["Nothing tests how far the two crystals would react in time, or whether this interface could be grown. Other faces, endings or oxygen contents can give very different values."], "caution": "Some of these results are doubtful; see the notes after them.", "substrate": {"formula": "PdS2", "space_group": "Pbca", "lattice_lengths_A": [5.48, 5.559, 7.543], "face": "(001)", "cells_in_the_ending": 1, "outer_planes_before_relaxing": "S₂, Pd₂ at 0.6 Å, S₂ at 1.2 Å", "on_the_relaxed_bare_face": "each element's outermost atom lies at a depth of 0.0 Å for S and 0.7 Å for Pd", "hse06_gap_eV": 0.91, "r2scan_rvv10_gap_without_spin_orbit_coupling_eV": 0.12, "spin_orbit_coupling_included": true, "bare_ionisation_energy_eV": 5.36, "bare_electron_affinity_eV": 4.45}, "film": {"formula": "Rh", "space_group": "Fm-3m", "lattice_lengths_A": [3.795, 3.795, 3.795], "face": "(100)", "cells_in_the_ending": 1, "outer_planes_before_relaxing": "Rh, Rh at 1.9 Å", "note": "The lattice lengths are the unstrained crystal's, and the bare levels the strained film's.", "bare_work_function_eV": 5.18}, "fit": "4 cells of Rh(100) on 1 of PdS₂(001), with [01-1] along [100], in 30.5 Å² and 64 atoms; the film is strained by +3.6% and +2.1% in the plane and −2.4% along its normal", "values": {"electron_barrier_eV": 0.35, "hole_barrier_eV": 0.56, "work_of_separation_J_per_m2": 2.18, "shortest_distance_across_A": 2.18, "interface_dipole_eV": 0.38}, "standard_errors": {"electron_barrier_eV": 0.2, "hole_barrier_eV": 0.2, "interface_dipole_eV": 0.2}, "definitions": {"electron_barrier_eV": "The substrate's conduction edge less the Fermi level.", "hole_barrier_eV": "The Fermi level less the substrate's valence edge.", "work_of_separation_J_per_m2": "The energy to part the interface into two relaxed slabs, with the film still strained.", "shortest_distance_across_A": "The shortest distance between an atom of the substrate and one of the film.", "interface_dipole_eV": "How far joining raises the film's levels against the substrate's, from where a common vacuum level puts them.", "standard_errors": "Rough allowances for tied endings, a field in a slab, charge in r²SCAN's bands or a semimetal's gap on the k-mesh. They aren't statistical, and leave out the method's own error."}, "search": ["the learned potential PET-MAD, with D3's dispersion, relaxed 32 placings, and has a work of separation of 2.27 J/m² for this one", "PdS₂ ends, before relaxing and in one cell of its face, in S₂, Pd₂ at 0.6 Å, S₂ at 1.2 Å"], "other_endings": [], "bonding": "shortest distance across 2.18 Å (Rh–S, the film's atom first); contacts within 1.17 times their covalent radii and 0.7 Å of both atoms' shortest: Rh–S 9.8 per nm² at 2.18–2.30 Å, Rh–Pd 6.6 per nm² at 2.79–2.84 Å", "structure": {"cell_A": [[5.48, 0.0, 0.0], [0.0, 5.559, 0.0], [0.0, 0.0, 46.08]], "symbols": "S S Pd Pd S S S S Pd Pd S S S S Pd Pd S S S S Pd Pd S S S S Pd Pd S S S S Pd Pd S S Rh Rh Rh Rh Rh Rh Rh Rh Rh Rh Rh Rh Rh Rh Rh Rh Rh Rh Rh Rh Rh Rh Rh Rh Rh Rh Rh Rh", "substrate_atoms": 36, "positions_from_the_learned_potential_A": [[4.91, 4.93, 6.58], [3.31, 2.15, 6.58], [2.75, 5.54, 7.23], [5.47, 2.76, 7.23], [0.58, 0.6, 7.81], [2.16, 3.38, 7.81], [3.32, 0.61, 10.32], [4.9, 3.39, 10.32], [0.0, 0.0, 10.93], [2.74, 2.78, 10.93], [2.17, 4.95, 11.55], [0.57, 2.17, 11.55], [4.91, 4.95, 14.08], [3.31, 2.17, 14.08], [2.74, 0.0, 14.7], [0.0, 2.78, 14.7], [0.57, 0.61, 15.32], [2.17, 3.39, 15.32], [3.31, 0.61, 17.86], [4.91, 3.39, 17.86], [0.0, 0.0, 18.47], [2.74, 2.78, 18.47], [2.17, 4.95, 19.09], [0.57, 2.17, 19.09], [4.91, 4.95, 21.63], [3.31, 2.17, 21.63], [2.75, 0.0, 22.25], [5.48, 2.78, 22.24], [0.58, 0.62, 22.85], [2.16, 3.39, 22.86], [3.26, 0.65, 25.27], [4.89, 3.45, 25.29], [5.43, 0.04, 25.95], [2.74, 2.82, 25.92], [2.16, 4.95, 26.71], [0.59, 2.19, 26.47], [3.5, 5.21, 39.5], [2.13, 1.04, 37.77], [0.76, 2.43, 35.91], [2.13, 1.04, 34.07], [0.77, 2.43, 32.21], [2.14, 1.03, 30.39], [0.74, 2.43, 28.63], [0.76, 5.21, 39.5], [4.87, 1.04, 37.77], [3.5, 2.43, 35.91], [4.87, 1.04, 34.07], [3.49, 2.43, 32.22], [4.84, 1.03, 30.38], [3.49, 2.42, 28.61], [3.5, 2.43, 39.5], [2.13, 3.82, 37.77], [0.76, 5.21, 35.91], [2.13, 3.82, 34.07], [0.76, 5.21, 32.2], [2.14, 3.82, 30.38], [0.77, 5.18, 28.58], [0.76, 2.43, 39.5], [4.87, 3.82, 37.77], [3.5, 5.21, 35.91], [4.87, 3.82, 34.07], [3.51, 5.21, 32.24], [4.85, 3.84, 30.38], [3.53, 5.2, 28.53]], "relaxed_positions_A": [[4.91, 4.93, 6.58], [3.31, 2.15, 6.58], [2.75, 5.54, 7.23], [5.47, 2.76, 7.23], [0.58, 0.6, 7.81], [2.16, 3.38, 7.81], [3.32, 0.61, 10.32], [4.9, 3.39, 10.32], [0.0, 0.0, 10.93], [2.74, 2.78, 10.93], [2.17, 4.95, 11.55], [0.57, 2.17, 11.55], [4.91, 4.95, 14.08], [3.31, 2.17, 14.08], [2.74, 0.0, 14.7], [0.0, 2.78, 14.7], [0.57, 0.61, 15.32], [2.17, 3.39, 15.32], [3.31, 0.61, 17.86], [4.91, 3.39, 17.86], [0.0, 0.0, 18.47], [2.74, 2.78, 18.47], [2.17, 4.95, 19.09], [0.57, 2.17, 19.09], [4.91, 4.95, 21.63], [3.31, 2.17, 21.63], [2.75, 0.0, 22.28], [5.48, 2.78, 22.26], [0.58, 0.61, 22.87], [2.17, 3.39, 22.87], [3.31, 0.65, 25.16], [4.93, 3.45, 25.24], [5.47, 0.04, 25.86], [2.78, 2.8, 25.86], [2.18, 4.9, 26.75], [0.63, 2.16, 26.44], [3.47, 5.2, 39.49], [2.09, 1.04, 37.76], [0.72, 2.43, 35.91], [2.09, 1.04, 34.06], [0.73, 2.43, 32.21], [2.11, 1.03, 30.39], [0.7, 2.42, 28.6], [0.73, 5.2, 39.49], [4.83, 1.04, 37.76], [3.46, 2.43, 35.91], [4.83, 1.04, 34.06], [3.45, 2.43, 32.22], [4.82, 1.04, 30.38], [3.46, 2.41, 28.59], [3.47, 2.42, 39.49], [2.09, 3.82, 37.76], [0.72, 5.21, 35.91], [2.09, 3.82, 34.06], [0.72, 5.21, 32.2], [2.1, 3.81, 30.37], [0.72, 5.16, 28.51], [0.73, 2.42, 39.49], [4.83, 3.82, 37.76], [3.46, 5.21, 35.91], [4.83, 3.82, 34.06], [3.46, 5.21, 32.22], [4.81, 3.83, 30.38], [3.5, 5.21, 28.53]], "largest_force_eV_per_A": 0.035}, "notes_on_the_results": {"warnings": ["The Fermi level has reached r²SCAN's own valence band, whose carriers hold it back, so the barriers are less sure. The edges are read just behind the relaxed atoms."]}, "run_times": ["structure search with the learned potential PET-MAD and D3 (64 atoms): 137 s on 16 vCPUs (AMD EPYC).", "r²SCAN+rVV10 potentials and edges of a bulk crystal in our DFT code (12 atoms): 5 s on 16 vCPUs (AMD EPYC).", "HSE06 band edges of a bulk crystal in our DFT code (12 atoms): 8 s on 16 vCPUs (AMD EPYC).", "r²SCAN+rVV10 relaxation of a slab in our DFT code, 3 runs (28 to 64 atoms): 40 to 266 s each on 16 vCPUs (AMD EPYC).", "r²SCAN+rVV10 single point of a slab in our DFT code, 3 runs (28 to 64 atoms): 27 to 183 s each on 16 vCPUs (AMD EPYC, Intel Xeon)."]}